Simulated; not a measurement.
{"material": "Ibam Ba₂ZnBi₂(010) on Ia-3 In₂O₃(100)", "family": "junctions of semiconductors and insulators", "design": {"substrate": "In2O3", "film": "Ba2ZnBi2", "fit": 1}, "method": "One abrupt interface between two stoichiometric slabs in vacuum, at 0 K, with the film strained to the substrate. Indices are on the axes of each space group's standard setting. Each crystal was relaxed beforehand in r²SCAN+rVV10 in VASP. The learned potential PET-MAD ranked its faces and endings, and with D3 chose the arrangement, and but for magnetic metals and some other magnets set the film's thinning and inner displacements and each slab's far face, which DFT holds as they are. r²SCAN+rVV10 in our DFT code (PAW, 480 eV, dipole correction) relaxed up to 6 Å on each side of the interface, and the same atoms of each slab alone, for up to three pairs of endings. The values are those of the pair with the highest work of separation less the cost of its two cuts, which is the potential's less what the bare slabs gain in DFT. That pair's bare substrate is then looked up in a table, made once beforehand, of the slabs that this library's calculations relaxed for the same cut of that face. The lowest in the same cell and on the same k-mesh is taken, unless one on another mesh, or in a smaller cell that tiles this one, is clearly lower. Any with more paired anions is passed over. The table's slab is run as it stands, in this cell and on this k-mesh, and here it's 0.41 J/m² lower than the search's own. So the work of separation, the substrate's bare levels and the dipole are that slab's. The bare film is the search's own, and may not be its lowest. The field that carries the joined cell's band edges to the interface is still fitted with the search's own slab. Band edges are those of the unstrained bulk crystals in HSE06, plus any spin–orbit shift, lined up by the atoms' potentials in each slab's middle, and followed to the interface along any field there. The spin–orbit shifts of Ba₂ZnBi₂ are HSE06's own, on that build. They're how far the whole zone's edges move, against the mean potential, when the coupling is turned on. The spin–orbit shifts of In₂O₃ are from r²SCAN in VASP.", "check_against_measurements": {"summary": "The valence offsets were compared with published measurements on 103 pairs, whatever face was measured, and the conduction offsets on 40, many of them derived from measured gaps. They were 0.91 and 0.93 eV off (root mean square). Half of the valence offsets were within 0.38 eV, but 19 missed by over 1 eV, and the worst by 3.9 eV. Sorted afterwards, those with a face that is said to be made neutral by a partly filled plane, or with a warning of a field, did no better than predicting no change, and those with a gap of over 6 eV were about 1.2 eV off. The work and the dipole are unchecked. About a fifth of the library was added after this comparison: most of its magnets, ordered alloys and semimetals, every crystal of over 24 atoms, and those with Pr, Nd or a noble gas.", "properties": {"valence offset": {"bar": "missed, with a mean error in a change of 0.92 eV, against a bar of 0.35 and 1.76 for predicting no change", "least_change_taken_as_resolved": "0.95 eV"}, "conduction offset": {"bar": "missed, with a mean error in a change of 0.70 eV, against a bar of 0.35 and 1.42 for predicting no change", "least_change_taken_as_resolved": "0.95 eV"}}}, "known_limit": "Our DFT code often warns that a k-mesh, which is shifted off Γ, lacks the crystal's symmetry. For 107 bulk crystals with that warning, the HSE06 gaps were within 0.1 eV of VASP's. Its effect on the slabs is untested.", "warnings": ["Only those faces of In₂O₃ that have small cells were tried, so it may have one of lower energy.", "Nothing tests how far the two crystals would react in time, or whether this interface could be grown. Other faces, endings or oxygen contents can give very different values."], "caution": "Some of these results are doubtful; see the notes after them.", "substrate": {"formula": "In2O3", "space_group": "Ia-3", "lattice_lengths_A": [10.15, 10.15, 10.15], "face": "(100)", "cells_in_the_ending": 1, "outer_planes_before_relaxing": "O, In₂ at 1.2 Å, In₂ at 1.5 Å, O₇ at 2.4 Å (the cut goes through a plane of O₈, and leaves it partly filled, with O)", "on_the_relaxed_bare_face": "each element's outermost atom lies at a depth of 0.0 Å for O and 1.2 Å for In", "hse06_gap_eV": 2.6, "r2scan_rvv10_gap_without_spin_orbit_coupling_eV": 1.61, "spin_orbit_coupling_included": true, "bare_ionisation_energy_eV": 8.24, "bare_electron_affinity_eV": 5.64}, "film": {"formula": "Ba2ZnBi2", "space_group": "Ibam", "lattice_lengths_A": [7.304, 14.387, 7.094], "face": "(010)", "cells_in_the_ending": 1, "outer_planes_before_relaxing": "Ba₂, Bi₂ at 0.3 Å, Zn₂ at 1.9 Å", "on_the_relaxed_bare_face": "each element's outermost atom lies at a depth of 0.0 Å for Ba, 0.3 Å for Bi and 1.9 Å for Zn", "note": "The lattice lengths are the unstrained crystal's, and the bare levels the strained film's.", "hse06_gap_eV": null, "r2scan_rvv10_gap_without_spin_orbit_coupling_eV": 0.37, "spin_orbit_coupling_included": true, "bare_ionisation_energy_eV": null, "bare_electron_affinity_eV": null}, "fit": "2 cells of Ba₂ZnBi₂(010) on 1 of In₂O₃(100), with [10-1] along [001], in 103.0 Å² and 240 atoms; the film is strained by +1.2% and −1.7% in the plane and +0.4% along its normal", "values": {"valence_offset_eV": null, "conduction_offset_eV": null, "work_of_separation_J_per_m2": 1.3, "shortest_distance_across_A": 2.19, "interface_dipole_eV": null, "alignment": null}, "standard_errors": {"valence_offset_eV": null, "conduction_offset_eV": null, "interface_dipole_eV": null}, "definitions": {"valence_offset_eV": "The film's valence edge less the substrate's.", "conduction_offset_eV": "The film's conduction edge less the substrate's.", "work_of_separation_J_per_m2": "The energy to part the interface into two relaxed slabs, with the film still strained.", "shortest_distance_across_A": "The shortest distance between an atom of the substrate and one of the film.", "interface_dipole_eV": "How far joining raises the film's levels against the substrate's, from where a common vacuum level puts them.", "standard_errors": "Rough allowances for tied endings, a field in a slab, charge in r²SCAN's bands or a semimetal's gap on the k-mesh. They aren't statistical, and leave out the method's own error."}, "search": ["the learned potential PET-MAD, with D3's dispersion, relaxed 32 placings of 2 pairs of endings, and has a work of separation of 1.77 J/m² for this one, against its own bare slabs", "In₂O₃ ends, before relaxing and in one cell of its face, in O, In₂ at 1.2 Å, In₂ at 1.5 Å, O₇ at 2.4 Å (the cut goes through a plane of O₈, and leaves it partly filled, with O)", "Ba₂ZnBi₂ ends, before relaxing and in one cell of its face, in Ba₂, Bi₂ at 0.3 Å, Zn₂ at 1.9 Å"], "other_endings": null, "bonding": "shortest distance across 2.19 Å (Bi–O, the film's atom first); contacts within 1.17 times their covalent radii and 0.7 Å of both atoms' shortest: Bi–O 1.0 per nm² at 2.19 Å, Ba–O 9.7 per nm² at 2.46–2.90 Å, Bi–In 1.9 per nm² at 2.84–2.95 Å, Ba–In 1.0 per nm² at 3.32 Å", "structure": {"cell_A": [[10.15, 0.0, 0.0], [0.0, 10.15, 0.0], [0.0, 0.0, 64.0]], "symbols": "O In In In In O O O O O O O O O O O In In In In In In In In O O O O O O O O O O O O In In In In In In In In O O O O O O O O O O O O In In In In In In In In O O O O O O O O O O O O In In In In In In In In O O O O O O O O O O O O In In In In In In In In O O O O O O O O O O O O In In In In In In In In O O O O O O O O O O O O In In In In In In In In O O O O O O O O O O O In In In In O Ba Ba Bi Bi Zn Zn Bi Bi Ba Ba Ba Ba Bi Bi Zn Zn Bi Bi Ba Ba Ba Ba Bi Bi Zn Zn Bi Bi Ba Ba Ba Ba Bi Bi Zn Zn Bi Bi Ba Ba Ba Ba Bi Bi Zn Zn Bi Bi Ba Ba Ba Ba Bi Bi Zn Zn Bi Bi Ba Ba Ba Ba Bi Bi Zn Zn Bi Bi Ba Ba Ba Ba Bi Bi Zn Zn Bi Bi Ba Ba", "substrate_atoms": 160, "positions_from_the_learned_potential_A": [[9.06, 6.18, 7.33], [4.91, 7.55, 8.85], [9.81, 7.58, 8.54], [2.46, 0.05, 9.07], [8.01, 5.12, 8.74], [1.59, 8.31, 8.98], [9.25, 3.57, 9.54], [6.76, 7.0, 9.09], [3.76, 1.6, 9.43], [3.71, 6.11, 9.63], [8.89, 9.05, 9.62], [6.85, 0.97, 9.63], [6.5, 4.15, 9.82], [1.1, 1.17, 10.08], [9.12, 6.37, 10.21], [4.01, 9.01, 9.93], [7.69, 7.78, 10.93], [7.72, 2.53, 10.65], [2.57, 2.4, 11.0], [2.56, 7.49, 10.88], [5.23, 0.53, 10.77], [10.04, 4.73, 11.08], [10.08, 9.92, 11.05], [5.19, 5.23, 10.97], [9.01, 1.28, 11.94], [3.97, 3.8, 11.87], [6.16, 8.99, 11.85], [1.17, 6.22, 11.89], [3.58, 1.02, 12.25], [1.59, 8.98, 12.13], [6.66, 6.25, 12.19], [8.54, 3.94, 12.31], [3.91, 6.59, 12.33], [6.3, 1.67, 12.31], [8.94, 8.68, 12.47], [1.24, 3.5, 12.24], [2.58, 5.07, 13.12], [7.54, 0.09, 13.11], [9.78, 2.54, 13.47], [0.34, 7.61, 13.45], [5.43, 7.64, 13.42], [4.77, 2.49, 13.47], [7.59, 5.09, 13.78], [2.55, 10.12, 13.77], [6.28, 3.51, 14.55], [3.87, 8.58, 14.55], [1.2, 1.57, 14.55], [8.95, 6.64, 14.55], [6.64, 9.04, 14.64], [8.58, 1.11, 14.64], [3.51, 3.96, 14.64], [1.57, 6.19, 14.64], [1.11, 8.95, 15.0], [6.19, 6.28, 15.0], [3.96, 1.2, 15.0], [9.04, 3.87, 15.0], [2.54, 2.54, 15.97], [2.54, 7.61, 15.97], [7.61, 7.61, 15.97], [7.61, 2.54, 15.97], [0.0, 5.42, 15.97], [5.08, 9.81, 15.97], [5.08, 4.73, 15.97], [0.0, 0.34, 15.97], [3.96, 6.28, 16.94], [9.04, 8.95, 16.94], [1.11, 3.87, 16.94], [6.19, 1.2, 16.94], [8.58, 6.19, 17.31], [6.64, 3.96, 17.31], [1.57, 1.11, 17.31], [3.51, 9.04, 17.31], [8.95, 1.57, 17.4], [1.2, 6.64, 17.4], [3.87, 3.51, 17.4], [6.28, 8.58, 17.4], [7.61, 0.0, 18.17], [2.54, 5.08, 18.17], [4.73, 7.61, 18.51], [5.42, 2.54, 18.51], [0.34, 2.54, 18.51], [9.81, 7.61, 18.51], [2.54, 0.0, 18.85], [7.61, 5.08, 18.85], [1.2, 8.58, 19.62], [8.95, 3.51, 19.62], [6.28, 6.64, 19.62], [3.87, 1.57, 19.62], [1.57, 3.96, 19.71], [3.51, 6.19, 19.71], [8.58, 9.04, 19.71], [6.64, 1.11, 19.71], [6.19, 3.87, 20.08], [1.11, 1.2, 20.08], [9.04, 6.28, 20.08], [3.96, 8.95, 20.08], [7.61, 7.61, 21.05], [7.61, 2.54, 21.05], [2.54, 2.54, 21.05], [2.54, 7.61, 21.05], [5.08, 0.34, 21.05], [0.0, 4.73, 21.05], [0.0, 9.81, 21.05], [5.08, 5.42, 21.05], [9.04, 1.2, 22.02], [3.96, 3.87, 22.02], [6.19, 8.95, 22.02], [1.11, 6.28, 22.02], [3.51, 1.11, 22.39], [1.57, 9.04, 22.39], [6.64, 6.19, 22.39], [8.58, 3.96, 22.39], [3.87, 6.64, 22.48], [6.28, 1.57, 22.48], [8.95, 8.58, 22.48], [1.2, 3.51, 22.48], [2.56, 5.06, 23.19], [7.6, 0.02, 23.21], [9.81, 2.51, 23.56], [0.36, 7.64, 23.55], [5.38, 7.66, 23.55], [4.72, 2.51, 23.55], [7.61, 5.1, 23.88], [2.54, 10.11, 23.92], [6.26, 3.53, 24.59], [3.85, 8.56, 24.76], [1.19, 1.49, 24.66], [8.95, 6.69, 24.82], [6.57, 9.16, 24.8], [8.55, 1.11, 24.81], [3.5, 3.92, 24.83], [1.66, 6.24, 24.7], [1.07, 8.93, 25.18], [6.24, 6.38, 25.12], [4.02, 1.15, 25.19], [9.0, 3.89, 25.13], [2.54, 2.41, 26.06], [2.5, 7.65, 26.22], [7.61, 7.81, 26.04], [7.51, 2.55, 26.05], [0.13, 5.38, 25.85], [5.01, 9.72, 26.26], [5.08, 4.83, 25.95], [10.08, 0.27, 26.17], [3.86, 6.1, 27.09], [8.99, 8.89, 27.3], [1.14, 3.83, 26.83], [5.95, 1.2, 27.55], [6.62, 4.12, 27.22], [1.39, 1.17, 27.46], [3.46, 8.99, 27.59], [8.72, 1.56, 27.51], [0.99, 6.53, 27.39], [3.68, 3.18, 27.91], [6.29, 8.46, 27.56], [7.53, 10.09, 28.41], [2.43, 4.92, 28.07], [5.68, 3.05, 28.72], [0.12, 2.7, 28.44], [2.28, 5.88, 29.87], [1.9, 4.76, 56.67], [6.62, 4.4, 56.67], [4.05, 1.84, 56.39], [9.55, 2.25, 56.4], [9.34, 4.58, 54.74], [1.72, 2.05, 54.74], [7.0, 4.79, 53.15], [1.51, 4.38, 53.14], [9.11, 1.83, 52.79], [4.48, 2.26, 52.79], [7.02, 4.8, 49.48], [1.5, 4.37, 49.48], [9.12, 1.82, 49.15], [4.47, 2.28, 49.15], [9.34, 9.66, 47.52], [6.8, 2.05, 47.53], [1.93, 4.81, 45.89], [6.58, 4.36, 45.89], [4.03, 1.83, 45.57], [9.56, 2.26, 45.57], [1.95, 4.8, 42.25], [6.57, 4.37, 42.25], [4.05, 1.82, 41.93], [9.55, 2.28, 41.93], [9.34, 4.59, 40.29], [1.72, 2.05, 40.3], [7.01, 4.81, 38.67], [1.51, 4.36, 38.66], [9.11, 1.83, 38.34], [4.48, 2.26, 38.34], [6.97, 4.68, 34.99], [1.53, 4.4, 35.14], [9.14, 1.92, 34.9], [4.35, 2.26, 34.51], [9.17, 8.88, 32.6], [6.0, 2.03, 32.39], [1.95, 4.59, 31.6], [6.61, 4.42, 31.06], [3.18, 0.78, 29.1], [9.39, 2.06, 31.61], [6.97, 9.84, 56.67], [1.54, 9.48, 56.67], [9.13, 6.91, 56.39], [4.47, 7.32, 56.4], [4.26, 9.66, 54.74], [6.8, 7.12, 54.74], [1.93, 9.86, 53.15], [6.59, 9.45, 53.14], [4.03, 6.9, 52.79], [9.56, 7.34, 52.79], [1.95, 9.88, 49.48], [6.57, 9.44, 49.48], [4.05, 6.89, 49.15], [9.55, 7.35, 49.15], [4.26, 4.59, 47.52], [1.72, 7.12, 47.53], [7.01, 9.89, 45.89], [1.51, 9.43, 45.89], [9.11, 6.9, 45.57], [4.48, 7.34, 45.57], [7.02, 9.88, 42.25], [1.5, 9.44, 42.25], [9.12, 6.89, 41.93], [4.47, 7.35, 41.93], [4.26, 9.66, 40.29], [6.8, 7.12, 40.3], [1.93, 9.89, 38.67], [6.58, 9.43, 38.66], [4.03, 6.9, 38.34], [9.56, 7.34, 38.34], [1.8, 9.86, 34.98], [6.63, 9.56, 34.93], [4.1, 6.88, 34.63], [9.45, 7.22, 34.69], [4.36, 4.66, 32.81], [1.72, 7.02, 33.04], [6.79, 9.69, 31.21], [1.45, 9.31, 31.56], [9.95, 7.1, 29.46], [4.65, 7.31, 29.28]], "relaxed_positions_A": [[9.06, 6.18, 7.33], [4.91, 7.55, 8.85], [9.81, 7.58, 8.54], [2.46, 0.05, 9.07], [8.01, 5.12, 8.74], [1.59, 8.31, 8.98], [9.25, 3.57, 9.54], [6.76, 7.0, 9.09], [3.76, 1.6, 9.43], [3.71, 6.11, 9.63], [8.89, 9.05, 9.62], [6.85, 0.97, 9.63], [6.5, 4.15, 9.82], [1.1, 1.17, 10.08], [9.12, 6.37, 10.21], [4.01, 9.01, 9.93], [7.69, 7.78, 10.93], [7.72, 2.53, 10.65], [2.57, 2.4, 11.0], [2.56, 7.49, 10.88], [5.23, 0.53, 10.77], [10.04, 4.73, 11.08], [10.08, 9.92, 11.05], [5.19, 5.23, 10.97], [9.01, 1.28, 11.94], [3.97, 3.8, 11.87], [6.16, 8.99, 11.85], [1.17, 6.22, 11.89], [3.58, 1.02, 12.25], [1.59, 8.98, 12.13], [6.66, 6.25, 12.19], [8.54, 3.94, 12.31], [3.91, 6.59, 12.33], [6.3, 1.67, 12.31], [8.94, 8.68, 12.47], [1.24, 3.5, 12.24], [2.58, 5.07, 13.12], [7.54, 0.09, 13.11], [9.78, 2.54, 13.47], [0.34, 7.61, 13.45], [5.43, 7.64, 13.42], [4.77, 2.49, 13.47], [7.59, 5.09, 13.78], [2.55, 10.12, 13.77], [6.28, 3.51, 14.55], [3.87, 8.58, 14.55], [1.2, 1.57, 14.55], [8.95, 6.64, 14.55], [6.64, 9.04, 14.64], [8.58, 1.11, 14.64], [3.51, 3.96, 14.64], [1.57, 6.19, 14.64], [1.11, 8.95, 15.0], [6.19, 6.28, 15.0], [3.96, 1.2, 15.0], [9.04, 3.87, 15.0], [2.54, 2.54, 15.97], [2.54, 7.61, 15.97], [7.61, 7.61, 15.97], [7.61, 2.54, 15.97], [0.0, 5.42, 15.97], [5.08, 9.81, 15.97], [5.08, 4.73, 15.97], [0.0, 0.34, 15.97], [3.96, 6.28, 16.94], [9.04, 8.95, 16.94], [1.11, 3.87, 16.94], [6.19, 1.2, 16.94], [8.58, 6.19, 17.31], [6.64, 3.96, 17.31], [1.57, 1.11, 17.31], [3.51, 9.04, 17.31], [8.95, 1.57, 17.4], [1.2, 6.64, 17.4], [3.87, 3.51, 17.4], [6.28, 8.58, 17.4], [7.61, 0.0, 18.17], [2.54, 5.08, 18.17], [4.73, 7.61, 18.51], [5.42, 2.54, 18.51], [0.34, 2.54, 18.51], [9.81, 7.61, 18.51], [2.54, 0.0, 18.85], [7.61, 5.08, 18.85], [1.2, 8.58, 19.62], [8.95, 3.51, 19.62], [6.28, 6.64, 19.62], [3.87, 1.57, 19.62], [1.57, 3.96, 19.71], [3.51, 6.19, 19.71], [8.58, 9.04, 19.71], [6.64, 1.11, 19.71], [6.19, 3.87, 20.08], [1.11, 1.2, 20.08], [9.04, 6.28, 20.08], [3.96, 8.95, 20.08], [7.61, 7.61, 21.05], [7.61, 2.54, 21.05], [2.54, 2.54, 21.05], [2.54, 7.61, 21.05], [5.08, 0.34, 21.05], [0.0, 4.73, 21.05], [0.0, 9.81, 21.05], [5.08, 5.42, 21.05], [9.04, 1.2, 22.02], [3.96, 3.87, 22.02], [6.19, 8.95, 22.02], [1.11, 6.28, 22.02], [3.51, 1.11, 22.39], [1.57, 9.04, 22.39], [6.64, 6.19, 22.39], [8.58, 3.96, 22.39], [3.87, 6.64, 22.48], [6.28, 1.57, 22.48], [8.95, 8.58, 22.48], [1.2, 3.51, 22.48], [2.56, 5.07, 23.21], [7.6, 0.02, 23.23], [9.81, 2.51, 23.58], [0.36, 7.64, 23.57], [5.39, 7.65, 23.57], [4.73, 2.51, 23.56], [7.61, 5.09, 23.9], [2.55, 10.11, 23.93], [6.26, 3.52, 24.61], [3.85, 8.55, 24.76], [1.19, 1.5, 24.65], [8.94, 6.69, 24.82], [6.58, 9.15, 24.8], [8.56, 1.11, 24.8], [3.51, 3.93, 24.81], [1.65, 6.25, 24.7], [1.08, 8.94, 25.19], [6.23, 6.36, 25.12], [4.02, 1.15, 25.18], [9.01, 3.89, 25.12], [2.55, 2.42, 26.05], [2.51, 7.66, 26.24], [7.59, 7.8, 26.08], [7.52, 2.54, 26.08], [0.13, 5.39, 25.87], [5.02, 9.73, 26.28], [5.08, 4.82, 26.0], [10.09, 0.27, 26.18], [3.86, 6.12, 27.1], [8.99, 8.89, 27.3], [1.15, 3.83, 26.83], [6.02, 1.24, 27.47], [6.67, 4.15, 27.23], [1.43, 1.17, 27.45], [3.47, 9.02, 27.61], [8.78, 1.57, 27.51], [1.01, 6.55, 27.4], [3.74, 3.22, 27.82], [6.29, 8.49, 27.58], [7.55, 10.11, 28.43], [2.44, 4.93, 28.08], [5.72, 3.05, 28.69], [0.19, 2.68, 28.43], [2.34, 5.91, 29.87], [1.91, 4.78, 56.62], [6.63, 4.42, 56.63], [4.06, 1.85, 56.35], [9.55, 2.26, 56.35], [9.34, 4.6, 54.7], [1.73, 2.06, 54.7], [7.01, 4.81, 53.1], [1.52, 4.4, 53.1], [9.12, 1.85, 52.75], [4.49, 2.28, 52.75], [7.03, 4.82, 49.43], [1.51, 4.39, 49.43], [9.13, 1.84, 49.11], [4.48, 2.29, 49.11], [9.34, 9.68, 47.48], [6.8, 2.07, 47.48], [1.94, 4.83, 45.85], [6.59, 4.37, 45.84], [4.04, 1.85, 45.52], [9.56, 2.28, 45.52], [1.95, 4.82, 42.21], [6.58, 4.39, 42.21], [4.06, 1.84, 41.88], [9.56, 2.29, 41.88], [9.34, 4.61, 40.25], [1.73, 2.07, 40.26], [7.01, 4.83, 38.62], [1.51, 4.37, 38.62], [9.12, 1.85, 38.3], [4.49, 2.28, 38.29], [6.91, 4.66, 34.97], [1.52, 4.41, 35.12], [9.13, 1.88, 34.84], [4.32, 2.2, 34.56], [9.2, 8.99, 32.7], [6.0, 1.92, 32.48], [1.75, 4.67, 31.58], [6.44, 4.34, 31.13], [3.22, 0.83, 29.14], [9.38, 2.08, 31.55], [6.98, 9.86, 56.62], [1.55, 9.49, 56.63], [9.14, 6.93, 56.35], [4.48, 7.34, 56.35], [4.27, 9.67, 54.7], [6.81, 7.14, 54.7], [1.93, 9.88, 53.1], [6.6, 9.47, 53.1], [4.04, 6.92, 52.75], [9.56, 7.36, 52.75], [1.95, 9.9, 49.43], [6.58, 9.46, 49.43], [4.06, 6.91, 49.11], [9.56, 7.37, 49.11], [4.27, 4.61, 47.48], [1.73, 7.14, 47.48], [7.01, 9.9, 45.85], [1.51, 9.45, 45.84], [9.12, 6.92, 45.52], [4.49, 7.36, 45.52], [7.03, 9.9, 42.21], [1.51, 9.46, 42.21], [9.13, 6.91, 41.88], [4.48, 7.37, 41.88], [4.27, 9.68, 40.25], [6.8, 7.14, 40.26], [1.94, 9.9, 38.62], [6.59, 9.45, 38.62], [4.04, 6.92, 38.3], [9.56, 7.36, 38.29], [1.81, 9.83, 34.98], [6.61, 9.52, 34.98], [4.13, 6.91, 34.49], [9.41, 7.19, 34.69], [4.17, 4.54, 32.85], [1.65, 7.05, 33.02], [6.8, 9.65, 31.24], [1.45, 9.38, 31.54], [9.96, 7.2, 29.44], [4.61, 7.32, 29.37]], "largest_force_eV_per_A": 0.079}, "notes_on_the_results": {"warnings": ["The slab of In₂O₃ carries a field. The values are less sure for that.", "Alone, the slab of In₂O₃ has states deep in its gap, as a face that isn't fully reconstructed does. Its bare levels, the dipole and the work may therefore be far from a real surface's, and so may the line-up where the crystals hardly bond.", "Over the whole zone, and with spin–orbit coupling, HSE06 leaves Ba₂ZnBi₂ next to no gap, so it has no band edges to line up.", "The joined cell has rearranged, moving an atom of O in In₂O₃ by 2.1 Å and an atom of Ba in Ba₂ZnBi₂ by 2.3 Å, and another search could end elsewhere.", "The crystals have begun to react or mix, and the values include that. These atoms have lost at least half of their shortest bonds to their own crystal, and are bonded to the other: 1 O of In₂O₃ (from In to Bi) and 2 Ba of Ba₂ZnBi₂ (from Bi to O).", "Alone, the slab of In₂O₃ has rearranged, moving an atom of O by 2.9 Å. Its bare levels are that slab's, and the work is measured against it.", "The method joins the film to the table's slab again only where under 0.5 J/m² of work is left, so this joined cell is the search's own, and may not be the lowest. A lower one would have a higher work, and could have another line-up and dipole.", "The comparison with measurements had each search's own bare slabs and joined cell, so it doesn't test a work that is found this way."], "why_null": "Values of hse06_gap_eV, bare_ionisation_energy_eV, bare_electron_affinity_eV, valence_offset_eV, conduction_offset_eV, alignment, other_endings and interface_dipole_eV that aren't known to be sound are left out."}, "run_times": ["structure search with the learned potential PET-MAD and D3 (240 atoms): 955 s on 16 vCPUs (AMD EPYC).", "r²SCAN+rVV10 potentials and edges of a bulk crystal in our DFT code, 2 runs (10 to 40 atoms): 13 to 42 s each on 16 vCPUs (AMD EPYC, Intel Xeon).", "HSE06 band edges of a bulk crystal in our DFT code (40 atoms): 15 s on 60 vCPUs (AMD EPYC).", "HSE06 band edges of a bulk crystal in our DFT code (10 atoms): 21 s on 16 vCPUs (AMD EPYC).", "r²SCAN+rVV10 relaxation of a slab in our DFT code, 5 runs (80 to 240 atoms): 162 to 3,617 s each on 16 vCPUs (AMD EPYC, Intel Xeon).", "r²SCAN+rVV10 single point of a slab in our DFT code, 5 runs (80 to 240 atoms): 65 to 495 s each on 16 vCPUs (AMD EPYC, Intel Xeon).", "r²SCAN+rVV10 single point of the table's slab in our DFT code (160 atoms): 185 s on 16 vCPUs (Intel Xeon).", "HSE06 band edges of In₂O₃, at listed points and over the zone, in our DFT code (40 atoms): 23 s on 16 vCPUs (Intel Xeon).", "HSE06 band edges of Ba₂ZnBi₂, at listed points and over the zone, in our DFT code (10 atoms): 18 s on 16 vCPUs (AMD EPYC).", "HSE06 band edges of Ba₂ZnBi₂ over the zone, without and with spin–orbit coupling, each started from r²SCAN, in our DFT code (10 atoms): 256 s on 16 vCPUs (Intel Xeon)."]}